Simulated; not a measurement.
{"reaction": "ReF6 + CH3 → ReF5 + CH3F", "what": "Abstraction in the gas: CH3 takes F from Re.", "about": "One reaction of two uncharged molecules in the gas. The first is a precursor for atomic layer or chemical vapour deposition, a fragment of one or the product of its earlier exchanges, and the other a co-reactant, etchant, by-product or radical that it may meet. Such reactions run where doses overlap, and are only analogues of those on a surface. The reaction was listed by rule, so the same pair may react faster in another way, and its molecules may never have been made. Each is taken as a monomer, though some, such as BH3 and many of Al's, dimerise. Formulas show which atoms are joined, and no multiple bonds.", "method": {"program": "PySCF 2.15.1, in Gaussian basis sets with density fitting. Elements beyond Kr have scalar-relativistic core potentials, and lighter ones no relativity.", "search": "The learned potential OrbMol-v2 searched each molecule's shapes, conformers and spins. It sought the path from random guesses with the bonds half made, and by drawing the free molecules together, and followed each saddle down on both sides. Isomers of one complex are taken to interconvert freely.", "structures": "The lowest few forms of each molecule and the lowest path's saddles were relaxed in ωB97X-D3(BJ), in def2-TZVP with def2-SVP on C and H. So were that path's intermediates, and the reactants' complex and the deepest one where the potential binds them by over 34 kJ/mol, in one whole spin. That functional also gave the harmonic vibrations (by finite differences), the dipoles, the Mayer bond orders and the Hirshfeld charges, whose free atoms are spherical, spin-restricted Hartree–Fock ones. A structure that is marked as repeated is ωB97X-V's instead, as are its vibrations.", "energies": "Single points on those structures in def2-TZVPD, with no counterpoise correction. ωB97M-V is the main method, and each molecule has the spin that is lowest in it. Open shells are unrestricted, and so is a singlet saddle, pair's complex or molecule with a partly filled d shell, where ωB97X-D3(BJ) finds that lower. Those states were tested for stability only in that functional, from which the others start. The d⁰ molecules of Cr, Ru and Os were tested too, unless a doubt says otherwise, but are taken as open shells only where all four functionals prefer that by 8 kJ/mol or more, since exact exchange favours it. Other singlet molecules are restricted and untested. r²SCAN has no exact exchange, and usually puts barriers too low. Spin–orbit coupling is left out, but for the levels of free O, OH and halogen atoms, which are from separate first-order PBE0 runs in our DFT code.", "CCSD(T)": "On restricted Hartree–Fock orbitals with a frozen core, in def2-TZVPP, plus MP2's change on going to def2-QZVPP. It isn't extrapolated to a complete basis. Transition metals' outer s and p shells, and the d shells of Ga to Br and In to I, are correlated in these valence bases with no counterpoise correction, which overbinds their saddles and complexes (by up to 26 kJ/mol, or 39%, in a few tests in MP2).", "thermal_terms": "Ideal gases at 1 bar, of rigid rotors with unscaled harmonic vibrations, each in one conformer. The entropy of modes under about 100 cm⁻¹ is damped by Grimme's formula. All the methods share these terms.", "rates": "Transition-state theory from the free reactants over each saddle, with Eckart's tunnelling. That is in series with their meeting, as hard spheres 5 Å across, and with the products' parting, by detailed balance with such a meeting (or for a single product, with its falling apart at kT/h). They're forward rates, in the limit of high pressure, with any complex in a steady state. An error of 10 kJ/mol changes one eightfold at 300 °C. The shared entropies' error can be tenfold too, and isn't in the spread."}, "known_errors": ["Against measurements on small molecules, ωB97M-V missed three of our five marks. Its reaction enthalpies are off by 7 kJ/mol on average (8%) in 27 cases with no transition metal, which passed, and by 20 (24%) in 14 with one, which missed. Its 16 rates of abstraction are off threefold on average, which passed. Its 12 other rates are off twentyfold, and their changes between like cases by 106%, which missed. The worst are its only two of transition metals: Ti(NMe2)4 with NH3 is ten million times too slow, for no known reason, and Fe(CO)4 with H2, which changes spin, 20,000 times too fast. Its 20 activation energies are off by 7 kJ/mol (42%), which missed. In that order CCSD(T), which lacks that Ti case, is off by 6%, 16%, elevenfold, eightfold and 21%. Four more cases have no calculated rate. Nearly all the rates are of silanes and germanes, and none is of Mo, W, Ru, Rh or Ir, nor of an exchange between centres, a silylation, an addition to an oxo or a transfer of O.", "In 47 random cases with a rate, most of them small, a separate search from other random starts gave one over ten times higher in 1 (2%), by 300,000 times, and over ten times lower in 2.", "DFT refines only the potential's lowest saddle for a stage, unless that fails. "], "molecules": {"ReF6": {"spin": "doublet", "reacting_bonds": ["Re–F 1.82 Å, order 1.07"], "charges_e": ["Re +0.92"], "dipole_D": 0.0, "symmetry_number": 24}, "CH3": {"spin": "doublet", "dipole_D": 0.0, "symmetry_number": 6}, "ReF5": {"spin": "triplet", "other_spins_over_it_kJ_mol": {"singlet, as one determinant that mixes spins (⟨S²⟩ is 1.00 in ωB97M-V), so the pure spin's gap can be twice this": {"ωB97M-V": 37.5, "PW6B95-D3(BJ)": 34.4, "PBE0-D3(BJ)": 37.1, "r²SCAN-D4": 42.0}}, "charges_e": ["Re +0.89"], "dipole_D": 0.0, "symmetry_number": 6}, "CH3F": {"spin": "singlet", "reacting_bonds": ["C–F 1.39 Å, order 0.86"], "charges_e": ["C -0.01"], "dipole_D": 1.96, "symmetry_number": 3}}, "reaction_enthalpy_at_298_K_kJ_mol": {"ωB97M-V": -102.4, "PW6B95-D3(BJ)": -94.5, "PBE0-D3(BJ)": -85.8, "r²SCAN-D4": -27.5, "CCSD(T)": -94.8, "range": "74.9 kJ/mol, 92% of their mean size", "signs": "agree"}, "of_which_zero_point_kJ_mol": 20.5, "reaction_entropy_at_298_K_J_mol_K": 16.8, "ωB97M-V_reaction_free_energy_at_1_bar_kJ_mol": {"100 °C": -108.7, "200 °C": -110.0, "300 °C": -111.0, "400 °C": -111.7}, "paths": [{"whole_spin": "triplet", "tries": 264, "path": "The lowest found. A lower one may exist.", "stages": [{"saddle_between": "the reactants' complex and the products' complex, by descents in DFT", "imaginary_mode_cm-1": "425i", "enthalpy_over_the_free_reactants_at_298_K_kJ_mol": {"ωB97M-V": 6.2, "PW6B95-D3(BJ)": -16.0, "PBE0-D3(BJ)": -8.8, "r²SCAN-D4": -16.0, "CCSD(T)": 32.8, "range": "48.8 kJ/mol, 306% of their mean size", "signs": "differ"}, "of_which_zero_point_kJ_mol": 9.6, "entropy_at_298_K_J_mol_K": -116.5, "parting": ["Re–F 1.87 Å, order 0.91"], "forming": ["C–F 2.37 Å, order 0.09"], "other_bonds_between_the_two": ["Re–C 3.60 Å, order 0.25"], "charge_on_the_first_reactants_atoms_e": -0.18, "spin_on_them": 1.3, "structure_Å": "Re 0.00 0.00 0.00; F -0.67 1.67 -0.44; F -0.84 0.06 1.65; F -1.46 -0.89 -0.65; F 0.78 -0.16 -1.67; F 0.71 -1.66 0.46; F 1.47 0.85 0.66; C -0.68 -3.54 0.02; H -1.52 -3.24 0.65; H -0.74 -3.42 -1.06; H 0.15 -4.10 0.46"}], "lowest_complexes_found": [{"what": "the reactants' complex", "enthalpy_over_the_free_reactants_at_298_K_kJ_mol": {"ωB97M-V": 0.3, "PW6B95-D3(BJ)": -4.8, "PBE0-D3(BJ)": -2.7, "r²SCAN-D4": -7.0, "range": "7.3 kJ/mol, of values near zero", "signs": "too near zero to tell"}, "entropy_at_298_K_J_mol_K": -57.1, "parting": ["Re–F 1.81 Å, order 1.09"], "forming": ["C–F 3.23 Å, order 0.00"], "charge_on_the_first_reactants_atoms_e": 0.0, "spin_on_them": 1.03}]}], "rates": {"°C": [100, 200, 300, 400], "log10_rate_constant_cm3_per_molecule_and_s": {"ωB97M-V": [-13.4, -13.1, -12.8, -12.6], "PW6B95-D3(BJ)": [-10.3, -10.7, -10.8, -10.9], "PBE0-D3(BJ)": [-11.3, -11.4, -11.5, -11.5], "r²SCAN-D4": [-10.3, -10.7, -10.8, -10.9], "CCSD(T)": [-17.1, -16.0, -15.3, -14.7], "range": [6.8, 5.3, 4.5, 3.8]}, "ωB97M-V_log10_chance_per_collision": [-4.1, -3.9, -3.7, -3.5], "ωB97M-V_limited_at_300_°C_by": "a saddle", "ωB97M-V_tunnelling_factor_at_the_highest_saddle": [1.1, 1.1, 1.0, 1.0]}, "doubts": ["An open 5d shell has strong spin–orbit coupling, which is left out, and can move these energies by tens of kJ/mol.", "Some of these results are doubtful; see the notes after them."], "notes_on_the_results": {"doubts": ["CCSD(T) is unsure for the triplet saddle, whose T1 diagnostic is 0.049."]}, "run_times": ["search over shapes, conformers and spins, with the learned potential OrbMol-v2, 4 runs (4 to 7 atoms): 13 to 22 s each on 4 vCPUs (AMD EPYC, Intel Xeon).", "ωB97X-D3(BJ) relaxations and vibrations, and single points in four functionals, in PySCF, 2 runs (6 to 7 atoms): 1,198 to 2,622 s each on 16 vCPUs (AMD EPYC).", "ωB97X-D3(BJ) relaxations and vibrations, and single points in four functionals, in PySCF, 2 runs (4 to 5 atoms): 17 to 24 s each on 4 vCPUs (AMD EPYC).", "search for a reaction's path, with the learned potential OrbMol-v2, 2 runs (11 atoms): 181 to 354 s each on 16 vCPUs (AMD EPYC).", "ωB97X-D3(BJ) saddle search and vibrations, and single points in four functionals, in PySCF (11 atoms): 3,114 s on 8 vCPUs (Intel Xeon).", "ωB97X-D3(BJ) relaxation of a complex, its vibrations, and single points in four functionals, in PySCF, 2 runs (11 atoms): 1,642 to 1,904 s each on 8 vCPUs (AMD EPYC, Intel Xeon).", "ωB97X-V relaxation of a complex, its vibrations, and single points in four functionals, in PySCF (11 atoms): 730 s on 32 vCPUs (AMD EPYC).", "CCSD(T) in a triple-zeta basis, and MP2 in that and a quadruple-zeta one, in PySCF (11 atoms): 18,678 s on 32 vCPUs (AMD EPYC).", "CCSD(T) in a triple-zeta basis, and MP2 in that and a quadruple-zeta one, in PySCF, 2 runs (6 to 7 atoms): 1,810 to 3,675 s each on 16 vCPUs (AMD EPYC).", "CCSD(T) in a triple-zeta basis, and MP2 in that and a quadruple-zeta one, in PySCF, 2 runs (4 to 5 atoms): 11 to 18 s each on 4 vCPUs (AMD EPYC)."]}